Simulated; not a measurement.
{"reaction": "MoO2F2 + CH3 → MoO2F + CH3F", "what": "Abstraction in the gas: CH3 takes F from Mo.", "about": "One reaction of two uncharged molecules in the gas. The first is a precursor for atomic layer or chemical vapour deposition, a fragment of one or the product of its earlier exchanges, and the other a co-reactant, etchant, by-product or radical that it may meet. Such reactions run where doses overlap, and are only analogues of those on a surface. The reaction was listed by rule, so the same pair may react faster in another way, and its molecules may never have been made. Each is taken as a monomer, though some, such as BH3 and many of Al's, dimerise. Formulas show which atoms are joined, and no multiple bonds.", "method": {"program": "PySCF 2.15.1, in Gaussian basis sets with density fitting. Elements beyond Kr have scalar-relativistic core potentials, and lighter ones no relativity.", "search": "The learned potential OrbMol-v2 searched each molecule's shapes, conformers and spins. It sought the path from random guesses with the bonds half made, and by drawing the free molecules together, and followed each saddle down on both sides. Isomers of one complex are taken to interconvert freely.", "structures": "The lowest few forms of each molecule and the lowest path's saddles were relaxed in ωB97X-D3(BJ), in def2-TZVP with def2-SVP on C and H. So were that path's intermediates, and the reactants' complex and the deepest one where the potential binds them by over 34 kJ/mol, in one whole spin. That functional also gave the harmonic vibrations (by finite differences), the dipoles, the Mayer bond orders and the Hirshfeld charges, whose free atoms are spherical, spin-restricted Hartree–Fock ones.", "energies": "Single points on those structures in def2-TZVPD, with no counterpoise correction. ωB97M-V is the main method, and each molecule has the spin that is lowest in it. Open shells are unrestricted, and so is a singlet saddle, pair's complex or molecule with a partly filled d shell, where ωB97X-D3(BJ) finds that lower. Those states were tested for stability only in that functional, from which the others start. The d⁰ molecules of Cr, Ru and Os were tested too, unless a doubt says otherwise, but are taken as open shells only where all four functionals prefer that by 8 kJ/mol or more, since exact exchange favours it. Other singlet molecules are restricted and untested. r²SCAN has no exact exchange, and usually puts barriers too low. Spin–orbit coupling is left out, but for the levels of free O, OH and halogen atoms, which are from separate first-order PBE0 runs in our DFT code.", "CCSD(T)": "On restricted Hartree–Fock orbitals with a frozen core, in def2-TZVPP, plus MP2's change on going to def2-QZVPP. It isn't extrapolated to a complete basis. Transition metals' outer s and p shells, and the d shells of Ga to Br and In to I, are correlated in these valence bases with no counterpoise correction, which overbinds their saddles and complexes (by up to 26 kJ/mol, or 39%, in a few tests in MP2).", "thermal_terms": "Ideal gases at 1 bar, of rigid rotors with unscaled harmonic vibrations, each in one conformer. The entropy of modes under about 100 cm⁻¹ is damped by Grimme's formula. All the methods share these terms.", "rates": "Transition-state theory from the free reactants over each saddle, with Eckart's tunnelling. That is in series with their meeting, as hard spheres 5 Å across, and with the products' parting, by detailed balance with such a meeting (or for a single product, with its falling apart at kT/h). They're forward rates, in the limit of high pressure, with any complex in a steady state. An error of 10 kJ/mol changes one eightfold at 300 °C. The shared entropies' error can be tenfold too, and isn't in the spread."}, "known_errors": ["Against measurements on small molecules, ωB97M-V missed three of our five marks. Its reaction enthalpies are off by 7 kJ/mol on average (8%) in 27 cases with no transition metal, which passed, and by 20 (24%) in 14 with one, which missed. Its 16 rates of abstraction are off threefold on average, which passed. Its 12 other rates are off twentyfold, and their changes between like cases by 106%, which missed. The worst are its only two of transition metals: Ti(NMe2)4 with NH3 is ten million times too slow, for no known reason, and Fe(CO)4 with H2, which changes spin, 20,000 times too fast. Its 20 activation energies are off by 7 kJ/mol (42%), which missed. In that order CCSD(T), which lacks that Ti case, is off by 6%, 16%, elevenfold, eightfold and 21%. Four more cases have no calculated rate. Nearly all the rates are of silanes and germanes, and none is of Mo, W, Ru, Rh or Ir, nor of an exchange between centres, a silylation, an addition to an oxo or a transfer of O.", "In 47 random cases with a rate, most of them small, a separate search from other random starts gave one over ten times higher in 1 (2%), by 300,000 times, and over ten times lower in 2.", "DFT refines only the potential's lowest saddle for a stage, unless that fails. "], "molecules": {"MoO2F2": {"spin": "singlet", "reacting_bonds": ["Mo–F 1.84 Å, order 0.82"], "charges_e": ["Mo +1.10"], "dipole_D": 0.82, "symmetry_number": 2}, "CH3": {"spin": "doublet", "dipole_D": 0.0, "symmetry_number": 6}, "MoO2F": {"spin": "doublet", "charges_e": ["Mo +0.95"], "dipole_D": 2.05, "symmetry_number": 1}, "CH3F": {"spin": "singlet", "reacting_bonds": ["C–F 1.39 Å, order 0.86"], "charges_e": ["C -0.01"], "dipole_D": 1.96, "symmetry_number": 3}}, "reaction_enthalpy_at_298_K_kJ_mol": {"ωB97M-V": 74.6, "PW6B95-D3(BJ)": 76.2, "PBE0-D3(BJ)": 84.6, "r²SCAN-D4": 120.9, "CCSD(T)": 84.9, "range": "46.3 kJ/mol, 52% of their mean size", "signs": "agree"}, "of_which_zero_point_kJ_mol": 16.8, "reaction_entropy_at_298_K_J_mol_K": 21.5, "ωB97M-V_reaction_free_energy_at_1_bar_kJ_mol": {"100 °C": 66.7, "200 °C": 65.3, "300 °C": 64.2, "400 °C": 63.4}, "paths": [{"whole_spin": "doublet", "tries": 264, "path": "The lowest found. A lower one may exist.", "stages": [{"saddle_between": "the reactants' complex and the products' complex, by descents in DFT", "imaginary_mode_cm-1": "1000i", "enthalpy_over_the_free_reactants_at_298_K_kJ_mol": {"ωB97M-V": 105.7, "PW6B95-D3(BJ)": 84.4, "PBE0-D3(BJ)": 91.2, "r²SCAN-D4": 85.6, "CCSD(T)": 120.4, "range": "36.0 kJ/mol, 37% of their mean size", "signs": "agree"}, "of_which_zero_point_kJ_mol": 10.9, "entropy_at_298_K_J_mol_K": -127.7, "parting": ["Mo–F 1.95 Å, order 0.53"], "forming": ["C–F 1.90 Å, order 0.25"], "other_bonds_between_the_two": ["Mo–C 3.45 Å, order 0.29"], "charge_on_the_first_reactants_atoms_e": -0.22, "spin_on_them": 0.54, "structure_Å": "Mo 0.00 0.00 0.00; F -1.02 1.05 1.18; F -1.53 -0.18 -1.19; O 1.28 0.83 -0.68; O 0.50 -1.45 0.68; C -3.26 0.56 -0.96; H -3.82 -0.38 -0.98; H -3.12 1.05 0.00; H -3.27 1.17 -1.86"}], "lowest_complexes_found": [{"what": "the reactants' complex", "enthalpy_over_the_free_reactants_at_298_K_kJ_mol": {"ωB97M-V": -7.8, "PW6B95-D3(BJ)": -11.3, "PBE0-D3(BJ)": -9.3, "r²SCAN-D4": -11.2, "range": "3.5 kJ/mol, 35% of their mean size", "signs": "agree"}, "entropy_at_298_K_J_mol_K": -120.2, "parting": ["Mo–F 1.86 Å, order 0.80"], "forming": ["C–F 2.85 Å, order 0.00"], "other_bonds_between_the_two": ["Mo–C 2.83 Å, order 0.33"], "charge_on_the_first_reactants_atoms_e": -0.11, "spin_on_them": 0.17}]}], "rates": {"°C": [100, 200, 300, 400], "log10_rate_constant_cm3_per_molecule_and_s": {"ωB97M-V": [-27.7, -24.6, -22.5, -21.0], "PW6B95-D3(BJ)": [-24.8, -22.2, -20.6, -19.4], "PBE0-D3(BJ)": [-25.7, -23.0, -21.2, -19.9], "r²SCAN-D4": [-25.5, -22.6, -20.8, -19.6], "CCSD(T)": [-29.7, -26.2, -23.8, -22.2], "range": [4.9, 4.0, 3.2, 2.8]}, "ωB97M-V_log10_chance_per_collision": [-18.4, -15.4, -13.4, -11.9], "ωB97M-V_limited_at_300_°C_by": "a saddle", "ωB97M-V_tunnelling_factor_at_the_highest_saddle": [2.0, 1.5, 1.3, 1.2]}, "doubts": ["Some of these results are doubtful; see the notes after them."], "notes_on_the_results": {"doubts": ["CCSD(T) is unsure for the doublet saddle, whose T1 diagnostic is 0.055."]}, "run_times": ["search over shapes, conformers and spins, with the learned potential OrbMol-v2, 4 runs (4 to 5 atoms): 13 to 15 s each on 4 vCPUs (AMD EPYC).", "ωB97X-D3(BJ) relaxations and vibrations, and single points in four functionals, in PySCF (5 atoms): 117 s on 8 vCPUs (AMD EPYC).", "ωB97X-D3(BJ) relaxations and vibrations, and single points in four functionals, in PySCF, 2 runs (4 to 5 atoms): 17 to 24 s each on 4 vCPUs (AMD EPYC).", "ωB97X-D3(BJ) relaxations and vibrations, and single points in four functionals, in PySCF (4 atoms): 247 s on 16 vCPUs (Intel Xeon).", "search for a reaction's path, with the learned potential OrbMol-v2, 2 runs (9 atoms): 212 to 451 s each on 16 vCPUs (AMD EPYC).", "ωB97X-D3(BJ) saddle search and vibrations, and single points in four functionals, in PySCF (9 atoms): 1,088 s on 8 vCPUs (AMD EPYC).", "ωB97X-D3(BJ) relaxation of a complex, its vibrations, and single points in four functionals, in PySCF (9 atoms): 596 s on 8 vCPUs (AMD EPYC).", "CCSD(T) in a triple-zeta basis, and MP2 in that and a quadruple-zeta one, in PySCF (9 atoms): 4,521 s on 16 vCPUs (Intel Xeon).", "CCSD(T) in a triple-zeta basis, and MP2 in that and a quadruple-zeta one, in PySCF, 2 runs (4 to 5 atoms): 209 to 348 s each on 8 vCPUs (AMD EPYC).", "CCSD(T) in a triple-zeta basis, and MP2 in that and a quadruple-zeta one, in PySCF, 2 runs (4 to 5 atoms): 11 to 18 s each on 4 vCPUs (AMD EPYC)."]}